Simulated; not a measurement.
{"property": "local vibrational modes of a defect", "host": "4H-SiC", "formula": "SiC", "defect": "Al on a site of Si paired with a vacancy of C", "symbol": "Al_Si–v_C", "charge": "-2", "space_group_of_the_host": "P6_3mc", "series": ["Local modes of Al on a site of Si paired with another defect, in 4H-SiC", "Local modes of Al_Si–v_C in 4H-SiC, by charge", "Local modes of Al_Si–v_C(-2) across hosts"], "method": "Every value is calculated by DFT, and not measured, in the plane-wave PAW program VASP 6.6.1, and is in the meta-GGA r²SCAN unless it's under another method's name. The cell has 96 sites, on the lattice of r²SCAN in our DFT code, with one mean-value k-point, a cutoff of 500 eV and the PAW files Al, C_GW_new and Si. Its charge has a uniform background, and its forces no correction for that. Each run began with a rough one in PBEsol, from neutral atoms, whose mismatch in charge can set off a BRMIX warning there. The form and spin that it starts from were the lowest at this charge in HSE06, in a search of many sites, shapes and spins in our DFT code, on an earlier build, in which this charge is stable for some Fermi levels. That leaves out states whose carrier spreads into the host's bands. Such a search misses a lower form in about 4% of cases. r²SCAN relaxed that start, and moved the light atom (Al#1) by ±0.02 Å along three axes. The other force constants began as the perfect supercell's in r²SCAN, with guessed springs for new bonds. Those that a local mode needs were then calculated, by further moves along it, until at least 95% of it lay along calculated moves. That analysis is by our own code. To compare methods, the screened hybrid HSE06 and the GGAs PBEsol and RPBE were each set to relax the defect in that cell, and to move it there along the highest of those modes, up to three (only the highest of a degenerate set), allowing for a small change in their shape. All keep that one lattice. Each method's own would change its values. There is no dispersion term, spin–orbit coupling, temperature or zero-point expansion of the lattice.", "lab_check": "For modes of heavier atoms, r²SCAN passed a check against 45 measured lines in semiconductors, with none in an oxide. It found no mode for one. Its harmonic values of the rest were 2.0% off on average and 9% at worst, and its changes between defects in one host were 8% off, with the right sign in 269 of the 270 that were over 3%. HSE06 was about 2% off, and PBEsol and RPBE 3 to 4% too low. Over both H and heavier atoms, 45 isotope shifts were 4.6% off. Most of the measured lines were read in abstracts, reviews and tables, and no mode in a gap of the host's bands was among them.", "known_error": "In 95 defects in oxides, nitrides and other crystals with wide gaps, a cell of about twice this size changed local modes by 0.5% on average and 2.6% at most, but for one that relaxed otherwise. A 2×2×2 k-mesh changed those of about 120 defects by 0.2% on average and 3% at most. Harder PAW files at 950 eV changed 115 defects' modes by 0.5% on average and 7% at most. Moving every atom changed three defects' by at most 0.2%. A mode near a band's edge can count as local in one cell and not in another, and one can be missed if it's weakly localised, above all in a gap, or if it lies mostly on a displaced neighbour. Under 1,000 cm⁻¹ HSE06's values, which come from its forces, are now and then rough. ", "definitions": "A local mode here lies outside the perfect crystal's phonon bands (over 1% above their top, or in a gap and 2.5% clear of them), and has at least 30% of its kinetic energy on the light atoms and their neighbours. The defect's other atoms may have modes of their own, which are given apart, and only where they were calculated and lie over 2% above the bands. The point group is that of the atoms within about 3 Å of the defect, to 0.05 Å. Modes that it makes degenerate are given as one, at their mean, since the cell's shape and its k-points can split them, and can lower the point group too. Wavenumbers are harmonic unless they're called anharmonic, and are for each element's commonest isotope. Whether a mode shows in infrared absorption or Raman scattering isn't calculated. A light atom's force constants and own wavenumbers are with every other atom held, along its three principal axes, and aren't lines of a spectrum. Its quartiles are those of the wavenumbers among which its kinetic energy along that axis is shared once all atoms move. Inside the host's bands these are rough, since they rest mostly on the perfect crystal's force constants, and are no sharp lines. A small v is a vacancy.", "notes": ["In the search this charge was stable over less than 0.15 eV of Fermi levels in HSE06, so it may not occur in equilibrium."], "structure_in_r²SCAN": {"shape": "One Al lies 0.37 Å from a 4-fold site of Si, with 3 C at 2.05 to 2.10 Å and 1 Si at 2.64 Å. A 4-fold site of C is empty, 1.52 Å from the Al.", "point_group": "Cs", "atoms_Å": {"Al#1": "0.000 0.000 0.000", "C#2": "0.234 1.978 -0.494", "C#3": "1.837 -0.772 -0.493", "C#4": "0.227 0.134 2.081", "Si#5": "-1.120 -0.668 -2.292", "C#6": "-4.320 -0.724 -0.441", "C#7": "0.281 -3.390 -0.457", "C#8": "-2.806 1.950 -0.450", "Si#9": "1.771 -0.718 2.663", "Si#10": "0.254 1.897 2.656"}, "largest_force_left_eV/Å": 0.008}, "electrons_in_r²SCAN": {"net_spin_μB": 1, "least_gap_within_one_spin_at_the_k_point_eV": 0.8, "energies_of_other_net_spins_above_it_unrelaxed_eV": {"3 μB": 1.04}}, "top_of_the_host's_phonon_bands_in_r²SCAN": "956 cm⁻¹, from the force constants of a perfect cell of 160 sites. Those lack the long-range field of the longest longitudinal optical waves, which may lie higher, or in a gap. Without that field a gap among the optical bands can also close, and a mode in it then isn't listed.", "local_modes": [{"r²SCAN_wavenumber_cm⁻¹": 698, "degeneracy": 1, "lies": "in the gap between the host's phonon bands, from 627 to 740 cm⁻¹", "motion": "It's mostly a motion of other atoms, with under a tenth of its kinetic energy on Al#1.", "shares_of_its_kinetic_energy": {"C#2": 0.19, "C#7": 0.12, "C#8": 0.1, "C#4": 0.07, "C#3": 0.05, "C#6": 0.02}, "moves_for_a_longest_of_1": {"Al#1": "-0.03 -0.08 0.00", "C#2": "-0.01 0.94 -0.33", "C#3": "0.47 -0.10 -0.07", "C#4": "0.07 0.05 0.62", "Si#5": "0.04 0.14 -0.03", "C#6": "-0.34 -0.01 0.01", "C#7": "-0.62 0.44 0.16", "C#8": "0.02 0.67 -0.24", "Si#9": "-0.10 0.03 -0.10", "Si#10": "0.00 -0.08 -0.09"}, "changes_of_bonds_with_those_moves": {"Al#1–C#2": 1.07, "Al#1–C#3": 0.47, "Al#1–C#4": 0.63}, "by_method_cm⁻¹": {"r²SCAN": 698, "HSE06": 702, "PBEsol": 693, "RPBE": 695}, "methods'_range_as_%_of_their_mean": 1.3}, {"r²SCAN_wavenumber_cm⁻¹": 694, "degeneracy": 1, "lies": "in the gap between the host's phonon bands, from 627 to 740 cm⁻¹", "motion": "It's mostly a motion of other atoms, with under a tenth of its kinetic energy on Al#1.", "shares_of_its_kinetic_energy": {"C#8": 0.2, "C#3": 0.19, "C#2": 0.09, "C#6": 0.07, "C#4": 0.06}, "moves_for_a_longest_of_1": {"Al#1": "-0.07 -0.01 0.04", "C#2": "0.15 0.63 -0.11", "C#3": "0.78 -0.49 -0.34", "C#4": "0.10 0.02 0.54", "Si#5": "-0.03 -0.13 0.02", "C#6": "0.58 0.10 0.05", "C#7": "0.16 0.02 -0.14", "C#8": "0.16 -0.96 0.21", "Si#9": "-0.08 0.06 -0.07", "Si#10": "-0.02 -0.11 -0.06"}, "changes_of_bonds_with_those_moves": {"Al#1–C#2": 0.68, "Al#1–C#3": 1.04, "Al#1–C#4": 0.52}, "by_method_cm⁻¹": {"r²SCAN": 694, "HSE06": 697, "PBEsol": 685, "RPBE": 689}, "methods'_range_as_%_of_their_mean": 1.7}, {"r²SCAN_wavenumber_cm⁻¹": 674, "degeneracy": 1, "lies": "in the gap between the host's phonon bands, from 627 to 740 cm⁻¹", "motion": "It's mostly a motion of other atoms, with under a tenth of its kinetic energy on Al#1.", "shares_of_its_kinetic_energy": {"C#2": 0.31, "C#3": 0.3, "Al#1": 0.04, "C#8": 0.02}, "moves_for_a_longest_of_1": {"Al#1": "0.11 -0.20 0.01", "C#2": "0.05 0.95 -0.31", "C#3": "-0.82 0.43 0.32", "C#4": "-0.05 0.07 -0.14", "C#6": "0.13 0.02 0.00", "C#7": "0.17 -0.13 -0.09", "C#8": "0.08 -0.24 0.08", "Si#9": "0.00 -0.01 0.07"}, "changes_of_bonds_with_those_moves": {"Al#1–C#2": 1.18, "Al#1–C#3": -1.15, "Al#1–C#4": -0.15}, "by_method_cm⁻¹": {"r²SCAN": 674, "HSE06": 676, "PBEsol": 666, "RPBE": 669}, "methods'_range_as_%_of_their_mean": 1.4}, {"r²SCAN_wavenumber_cm⁻¹": 662, "degeneracy": 1, "lies": "in the gap between the host's phonon bands, from 627 to 740 cm⁻¹", "motion": "It's mostly a motion of other atoms, with under a tenth of its kinetic energy on Al#1.", "shares_of_its_kinetic_energy": {"C#4": 0.45, "C#3": 0.11, "Si#10": 0.06, "Si#9": 0.06, "C#2": 0.06, "Al#1": 0.02}, "moves_for_a_longest_of_1": {"Al#1": "0.07 0.02 -0.12", "C#2": "-0.03 -0.33 0.14", "C#3": "-0.40 0.21 0.19", "C#4": "0.06 0.02 1.00", "C#7": "0.07 -0.07 -0.03", "Si#9": "-0.17 0.10 -0.14", "Si#10": "-0.01 -0.20 -0.15"}, "changes_of_bonds_with_those_moves": {"Al#1–C#2": -0.41, "Al#1–C#3": -0.57, "Al#1–C#4": 1.11}, "isotopes_in_r²SCAN": [{"change": "¹³C in place of ¹²C at C#4", "wavenumber_cm⁻¹": 649, "shift_cm⁻¹": -12.1}]}], "light_atoms_in_r²SCAN": [{"atom": "Al#1", "neighbours_Å": {"C#2": 2.052, "C#3": 2.053, "C#4": 2.097, "Si#5": 2.637}, "principal_axes": [{"axis": "0.42 -0.90 0.09", "force_constant_eV/Å²": 13.5, "own_wavenumber_cm⁻¹": 369, "quartiles_cm⁻¹": [250, 320, 390]}, {"axis": "-0.38 -0.09 0.92", "force_constant_eV/Å²": 11.9, "own_wavenumber_cm⁻¹": 346, "quartiles_cm⁻¹": [230, 310, 380]}, {"axis": "0.82 0.42 0.39", "force_constant_eV/Å²": 8.1, "own_wavenumber_cm⁻¹": 286, "quartiles_cm⁻¹": [220, 230, 290]}]}], "bonds_by_method_Å": {"mean from Al#1 to C#2, C#3 and C#4": {"r²SCAN": 2.067, "HSE06": 2.068, "PBEsol": 2.055, "RPBE": 2.06}}, "host_crystal": {"primitive_cell_Å": ["3.0779 0.0000 0.0000", "-1.5390 2.6655 0.0000", "0.0000 0.0000 10.0772"], "supercell_matrices": {"96 sites": [[4, 2, 0], [-2, 2, 0], [1, 2, 1]]}}, "run_times": ["r²SCAN relaxation, force constants and local modes, in VASP, in the small cell (95 atoms): 10,120 s on 16 vCPUs (Intel Xeon).", "HSE06 relaxation and displacements, in VASP, in the small cell (95 atoms): 1,821 s on 32 vCPUs (AMD EPYC).", "PBEsol relaxation and displacements, in VASP, in the small cell (95 atoms): 614 s on 16 vCPUs (AMD EPYC).", "RPBE relaxation and displacements, in VASP, in the small cell (95 atoms): 507 s on 16 vCPUs (Intel Xeon).", "r²SCAN single point at another spin, in VASP, in the small cell (95 atoms): 124 s on 16 vCPUs (Intel Xeon)."]}